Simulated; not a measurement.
{"formula": "LiLa3SiS7", "space_group": "P6_3", "property": "Bader charges", "method": {"name": "r²SCAN, with Bader's analysis of the density", "program": "our DFT code", "known_error": "In our tests on over 100 crystals, our DFT code's and VASP's mean charges of an element differed by 0.01 e in the median, and by about 0.3 e at most, in perchlorates, where our DFT code's match a calculation with all the electrons."}, "notes": ["A Bader charge is not an oxidation state: in a salt it's usually smaller, and in an alloy it also counts how the atoms share the space.", "Our own script averages the atoms' charges, and gives any maximum of the density on a bond between two like atoms of a non-metal or metalloid to those atoms.", "The remaining notes are on the crystal's structure and ground state.", "The gap in r²SCAN is typically 20 to 30% too narrow, by our tests."], "values": {"mean_charges_e": {"Li": 0.89, "La": 1.96, "Si": 2.72, "S": -1.35}, "mean_basin_volumes_Å3": {"Li": 3.5, "La": 20.8, "Si": 5.4, "S": 28.4}}, "structure": {"cell": {"a": 10.386, "c": 5.786}, "sites": [["Li", "2a", 0, 0, 0], ["La", "6c", 0.1227, 0.3573, 0.2424], ["Si", "2b", "1/3", "2/3", 0.6564], ["S", "2b", "1/3", "2/3", 0.0187], ["S", "6c", 0.0818, 0.2414, 0.7568], ["S", "6c", 0.1167, 0.5917, 0.5176]], "relaxed_in": "r²SCAN", "starting_structure": "a guess, made by putting other elements into another crystal's structure, and relaxing or resizing it with learned potentials"}, "ground_state": {"method": "r²SCAN", "program": "our DFT code", "energy_above_hull_meV_per_atom": 0, "magnetic_order": "none"}, "run_times": {"this_property": ["Our DFT code, r²SCAN single point with Bader charges (24 atoms, 112 k-points): 23 s on 16 vCPUs (Intel Xeon)."]}}